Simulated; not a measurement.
{"material": "P-3m1 Nd₂O₂Se(0001) on P-3m1 Bi₄GeTe₇(0001)", "family": "junctions of semiconductors and insulators", "design": {"substrate": "Bi4GeTe7", "film": "Nd2O2Se", "fit": 1}, "method": "Our DFT code. r²SCAN+rVV10 with PAW at 480 eV and a dipole correction, on two stoichiometric slabs that meet at one interface, in vacuum. A metal's slab is about 12 Å thick, and another's about 18 to 22 Å, or less in the densest crystals. The learned potential PET-MAD, with D3, thins the strained film, relaxes each slab's far face, and searches the placings of a few stored endings. It moves a magnetic metal, and some other magnets, only as a whole, and those thin as a usual metal does. For up to three pairs of endings, DFT then relaxes up to 6 Å on each side of the interface, with the rest of the film rigid, and the same atoms of each slab alone. The values are those of the pair with the highest work of separation less the cost of its two cuts, which is the potential's less what the bare slabs gain in DFT. Band edges are the unstrained bulk crystals' in HSE06, plus spin–orbit shifts from r²SCAN in VASP where an element is as heavy as Cu (in a magnet, only with Se, Br, Te or I). They are lined up by the atoms' potentials in each slab's middle, and followed to the interface along any field there. Where a metal's carriers enter r²SCAN's own bands, they are read just behind the relaxed atoms. The crystals were relaxed once beforehand in VASP's r²SCAN+rVV10, and PET-MAD ranked their faces.", "check_against_measurements": {"summary": "The valence offsets were compared with published measurements on 103 pairs, whatever face was measured, and the conduction offsets on 40, many of them derived from measured gaps. They were 0.91 and 0.93 eV off (root mean square). Half of the valence offsets were within 0.38 eV, but 19 missed by over 1 eV, and the worst by 3.9 eV. Sorted afterwards, those with a face that is said to be made neutral by a partly filled plane, or with a warning of a field, did no better than predicting no change, and those with a gap of over 6 eV were about 1.2 eV off. The work and the dipole are unchecked. About a fifth of the library was added after this comparison: most of its magnets, ordered alloys and semimetals, every crystal of over 24 atoms, and those with Pr, Nd or a noble gas.", "properties": {"valence offset": {"bar": "missed, with a mean error in a change of 0.92 eV, against a bar of 0.35 and 1.76 for predicting no change", "least_change_taken_as_resolved": "0.95 eV"}, "conduction offset": {"bar": "missed, with a mean error in a change of 0.70 eV, against a bar of 0.35 and 1.42 for predicting no change", "least_change_taken_as_resolved": "0.95 eV"}}}, "no_result": "The band edges of bulk Bi₄GeTe₇ couldn't be calculated, so no DFT was run on the interface. The electrons did not reach self-consistency.", "run_times": ["structure search with the learned potential PET-MAD and D3 (219 atoms): 171 s on 16 vCPUs (Intel Xeon).", "r²SCAN+rVV10 potentials and edges of a bulk crystal in our DFT code, 2 runs (5 to 12 atoms): 5 to 7 s each on 16 vCPUs (AMD EPYC).", "HSE06 band edges of a bulk crystal in our DFT code (12 atoms): 29 s on 16 vCPUs (AMD EPYC).", "HSE06 band edges of a bulk crystal in our DFT code (5 atoms): 28 s on 16 vCPUs (AMD EPYC)."]}